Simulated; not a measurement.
{"property": "nucleation of a metal on a surface: a small cluster, flat against heaped", "metal": "Ti", "atoms": 3, "substrate": "bare θ-TaN(0001), ending in Ta", "series": ["Ti clusters on bare θ-TaN(0001), ending in Ta, by the number of atoms", "Clusters of 3 atoms on bare θ-TaN(0001), ending in Ta, by the metal", "Clusters of 3 Ti atoms, by the substrate"], "slab": "The slab was cut from the bulk crystal, with 7 atomic layers, and Ta outermost on both sides. The lowest 3 are held at the bulk's places. Its cell has 84 atoms. θ-TaN has the structure of WC, and isn't the usual hexagonal phase, ε. Barrier films are mostly cubic or amorphous.", "method": "Plane-wave PAW DFT, with a dipole correction, a 3×3 k-mesh and 0.15 eV of Gaussian smearing, from which the energies are extrapolated to none. PBEsol (cutoff 510 eV) chose the structures. r²SCAN+rVV10 (510 eV) and RPBE (510 eV) relaxed those again wherever they give a value, with no wider search. All are on r²SCAN+rVV10's lattice. In the DFT code each final energy had a search for lower electronic states with collinear spins, which doesn't try every magnetic order. There is no spin–orbit, zero-point or thermal term, and no vibrations were calculated. The free atom is in each method's lowest state, which needn't be the real atom's.", "search": "The learned potentials PET-MAD-S v1.6.0 and PET-OMat-S v1.0.0 (with D3) and a third one relaxed 370 random, grown and altered starts, and any that split or came within 4.3 Å of its periodic image was dropped. PBEsol at 450 eV on a 2×2 k-mesh shifted off Γ began to relax 9 of their low structures, and went on with 2, of which 1 had the full settings. A potential also chose some of the relaxations' steps, but every structure here ends on DFT's own forces (at most 0.06 eV/Å, or 0.08 in the other relaxed methods).", "definitions": "A cluster is heaped if an atom sits on top of others, or stands over 1.2 Å above one and clearly further from the slab, so an upright one counts. Any other is called flat, and can be tilted, puckered or even three-dimensional. Either may be a saddle. One under which a bond of the slab has parted counts apart, as reacted. Reactions, alloying and defects weren't searched for. But for their difference, the energies are of the lower of flat and heaped, and a positive binding is a gain.", "known_errors": "This method missed our own marks against measurements. In r²SCAN+rVV10, dimers' binding on metals had a median error of 47% (0.09 eV; always guessing the measured median gives 34%), too strong in 6 of 14, with the right sign in 10 of 11 changes over 0.1 eV. Lone atoms' binding, nearly all on metals, had a median error of 26% (0.53 eV; always guessing the measured median gives 15%), too strong in 21 of 26, with the right sign in 48 of 62 changes over 0.1 eV. Whether the flat cluster of six is the lower gave the observed wetting in 50 of 59 pairs, and wrongly said 'wets' in 9 and 'does not wet' in 0, while guessing that metals alone are wetted gets 50. No nitride, silica or passivated face was among these. A search of twice the effort from another seed, on 25 random pairs of this sort, ended over 0.1 eV lower for 8 of 129 structures and as much higher for 1 (by at most 1.2 eV, or 11% of that one's binding against free atoms). It found 6 forms that the first hadn't, and missed 3. With a denser mesh (and a metal one layer thicker) or a wider sheet, the binding per atom of 12 clusters of four against free atoms moved by at most 0.09 eV (2%). Heaped less flat moved by at most 0.11 eV (10% of its mean size), but for one case whose new search missed the lowest heap, by 2.0 eV.", "doubts": ["Some of these results are doubtful; see the notes after them."], "energies_eV": {"binding per atom, against lone adatoms": {"PBEsol": 0.22, "r²SCAN+rVV10": -0.09, "RPBE": 0.08}, "binding of the last atom, against a lone adatom": {"PBEsol": 0.49, "r²SCAN+rVV10": 0.28, "RPBE": 0.4}, "energy per atom over the bulk metal": {"PBEsol": -0.07, "r²SCAN+rVV10": -0.27, "RPBE": -0.13}, "binding per atom, against free atoms": {"PBEsol": 5.89, "r²SCAN+rVV10": 5.14, "RPBE": 4.94}}, "agreement_on_the_sign": {"binding per atom, against lone adatoms": "the methods disagree"}, "forms_not_found": {"heaped": "The potentials' search gave no heaped structure, so DFT tried none."}, "structures_in_PBEsol": {"surface_cell_ang": [[10.15, 0.0], [-5.07, 8.79]], "flat": {"shape": "planar", "raised_atoms": 0, "distances_between_neighbours_ang": [2.82, 2.82, 2.83], "each_atom's_nearest_in_the_slab_ang": ["Ta 2.70, Ta 2.70, Ta 2.79", "Ta 2.70, Ta 2.70, Ta 2.79", "Ta 2.70, Ta 2.70, Ta 2.79"], "heights_over_the_clean_slab's_highest_atom_but_H_ang": [2.12, 2.12, 2.12], "largest_move_of_a_slab_atom_but_H_ang": 0.04, "atoms'_Hirshfeld_moments_muB": [0.0, 0.0, 0.0], "moment_of_the_cell_muB": 0.0, "work_function_eV": 3.19, "binding_within_the_cluster_lifted_off_and_frozen_eV": 4.95, "binding_of_that_frozen_cluster_to_the_slab_eV": 12.72, "distance_to_its_periodic_image_ang": 7.8, "atoms_from_its_middle_ang": ["Ti 0.82 1.41 0.00", "Ti -1.63 0.00 0.00", "Ti 0.82 -1.41 0.00"], "nearest_slab_atoms_ang": ["Ta -0.86 -1.50 -2.12", "Ta -0.86 1.50 -2.11", "Ta 1.74 0.00 -2.11", "Ta -3.42 0.00 -2.14", "Ta 1.71 -2.96 -2.14", "Ta 1.71 2.97 -2.14"]}}, "lone_adatom": {"binding_against_the_free_atom_eV": {"PBEsol": 5.67, "r²SCAN+rVV10": 5.23, "RPBE": 4.86}, "in_PBEsol": {"each_atom's_nearest_in_the_slab_ang": ["Ta 2.69, Ta 2.70, Ta 2.70"], "heights_over_the_clean_slab's_highest_atom_but_H_ang": [2.05], "largest_move_of_a_slab_atom_but_H_ang": 0.04, "bader_charge_e": 0.48, "atoms'_Hirshfeld_moments_muB": [1.5], "moment_of_the_cell_muB": 1.7, "work_function_eV": 4.07}}, "free_atom's_unpaired_electrons": {"PBEsol": 4.0, "r²SCAN+rVV10": 4.0, "RPBE": 3.7}, "bulk_metal_cohesive_energy_eV": {"PBEsol": 5.82, "r²SCAN+rVV10": 4.88, "RPBE": 4.81}, "clean_slab_in_PBEsol": {"work_function_eV": 5.13}, "other_runs": "Those of the lone adatom, the clean slab and the other references are in this pair's record of two atoms, and each smaller cluster's in its own.", "notes_on_the_results": {"doubts": ["The program questioned the state or energy of the flat cluster in r²SCAN+rVV10 (unconfirmed_state) and the clean slab in r²SCAN+rVV10 (lower_energy_magnetic_state, unconfirmed_state).", "The clean slab is magnetic in r²SCAN+rVV10, which may be an artefact, and the energies there include whatever of that magnetism the metal quenches."]}, "run_times": ["relaxations with a learned potential, and not DFT, 3 runs (87 atoms): 2 to 22 s each on one shared H100.", "search for a cluster's structures on the learned potential PET-MAD-S v1.6.0 (87 atoms): 492 s on 8 vCPUs (AMD EPYC).", "search for a cluster's structures on the learned potential PET-OMat-S v1.0.0 (87 atoms): 548 s on 8 vCPUs (AMD EPYC).", "PBEsol points of a first look at a cluster, in the DFT code, 5 runs (87 atoms): 226 to 448 s each on 8 vCPUs (AMD EPYC, Intel Xeon).", "PBEsol points of a first look at a cluster (first steps chosen on PET-MAD-S v1.6.0, corrected to them), in the DFT code, 2 runs (87 atoms): 226 to 463 s each on 8 vCPUs (AMD EPYC).", "PBEsol points of a first look at a cluster (first steps chosen on PET-OMat-S v1.0.0, corrected to them), in the DFT code, 2 runs (87 atoms): 238 to 785 s each on 8 vCPUs (AMD EPYC).", "PBEsol points that relax a cluster (first steps chosen on PET-MAD-S v1.6.0, corrected to them), in the DFT code (87 atoms): 236 s on 8 vCPUs (Intel Xeon).", "PBEsol points that relax a cluster, with the search for lower states (first steps chosen on PET-MAD-S v1.6.0, corrected to them), in the DFT code (87 atoms): 590 s on 16 vCPUs (AMD EPYC).", "r²SCAN+rVV10 points that relax a cluster, with the search for lower states (first steps chosen on PET-MAD-S v1.6.0, corrected to them), in the DFT code (87 atoms): 8,987 s on 16 vCPUs (Intel Xeon).", "RPBE points that relax a cluster, with the search for lower states (first steps chosen on PET-MAD-S v1.6.0, corrected to them), in the DFT code (87 atoms): 1,312 s on 16 vCPUs (Intel Xeon Platinum 8488C).", "PBEsol single points of a cluster lifted off its slab, with the search for lower states, in the DFT code (3 atoms): 285 s on 8 vCPUs (Intel Xeon)."]}